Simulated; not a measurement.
{"series": "Pairs of As on a site of Ga with a defect on a site of Ga in zinc-blende GaAs, at the charge 0", "what_changes": "the partner", "about": "These values are gathered from the members' own records, and the series may have further members that aren't given here. A pair of members is compared in the methods that have both. The methods disagree on it if two put it in opposite orders, each by more than any stated margin, and it's otherwise too close to tell if one is within that margin. Signs are counted likewise. A percentage is null where the mean size is within the margin. Agreement between methods doesn't show that they're right.", "quantities": [{"quantity": "the relaxation volume, in Å³", "methods_and_checks": ["Plane-wave PAW DFT, from supercells' stresses, with each method on its own lattice. Against measurements, and as a share of their mean size, HSE06 missed the volumes of 12 dopants in Si, Ge, GaAs and diamond by 20% on average, the pressure shifts of 16 levels in Si, Ge, GaAs and InP by 19%, and the traceless dipoles of 6 defects in Si and diamond by 26%, with every clear sign right. Most of those levels' shifts are largely the band's own. No other host was checked, and so no oxide or nitride."], "members": [{"member": "B on a site of Ga", "HSE06": -13.6, "DD-r²SCAN": -11.7, "r²SCAN": -11.3}, {"member": "Be on a site of Ga", "HSE06": -6.5, "DD-r²SCAN": -5.2, "r²SCAN": -5.2}, {"member": "Cu on a site of Ga", "HSE06": -1.8, "DD-r²SCAN": -1.7, "r²SCAN": -1.5}, {"member": "Mg on a site of Ga", "HSE06": 13.8, "DD-r²SCAN": 14.3, "r²SCAN": 14.6}, {"member": "Zn on a site of Ga", "HSE06": 6.4, "DD-r²SCAN": 6.4, "r²SCAN": 6.4}, {"member": "a vacancy of Ga", "HSE06": -12.8, "DD-r²SCAN": -11.7, "r²SCAN": -12.7}], "agreement": {"margin": 0.7, "all methods": {"on_each_member's_sign": {"agree": 6, "disagree": 0}, "on_each_pair's_order": {"agree": 14, "disagree": 1}}, "DD-r²SCAN against HSE06": {"on_each_member's_sign": {"agree": 6, "disagree": 0}, "on_each_pair's_order": {"agree": 14, "disagree": 0, "too_close_to_tell": 1}, "mean_difference": 0.817, "mean_absolute_difference_as_percent_of_the_mean_size": 8.9, "mean_absolute_difference_in_changes_between_members_as_percent_of_their_mean_size": 6.9}, "r²SCAN against HSE06": {"on_each_member's_sign": {"agree": 6, "disagree": 0}, "on_each_pair's_order": {"agree": 14, "disagree": 1}, "mean_difference": 0.8, "mean_absolute_difference_as_percent_of_the_mean_size": 8.7, "mean_absolute_difference_in_changes_between_members_as_percent_of_their_mean_size": 7.8}}}]}